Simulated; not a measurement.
{"formula": "La3PSe2", "space_group": "C2/m", "property": "orbital make-up of the electronic states", "method": {"name": "r²SCAN+rVV10, with Löwdin's projections of the states", "program": "our DFT code", "known_error": "In our tests on 61 crystals, our DFT code and VASP agreed within 0.05 eV on a centre and 1 point on a share nine times in ten, but another choice of orbitals often changes a share by 10 to 60% of itself, and typically moves a centre by 0.1 eV, or by 0.3 for an early metal's d and 0.7 for a metal's p."}, "notes": ["Our DFT code projects the states on free atoms' orbitals, made orthogonal by Löwdin's method, and our own script averages over energy, so counts and shares are approximate.", "A shell's centre is the mean energy of the middle 80% of its filled states, over all its element's atoms, and its marks are the means around their 10% and 90% points. Its count includes its share of the bonds, so a formally empty shell has one too.", "Energies are from the Fermi level, and states are counted down to −12 eV, or −17 for La 5d, P 3p and Se 4p. A shell may have gaps between its marks, so its centre is a mean and needn't be a level. Weight in a distant band can pull a mark far out, and the centre too.", "Densities of states are of both spins, and are converged to about 5%, except beside narrow peaks and in dips. Those at the Fermi level are averaged over about 0.1 eV, so beside a steep edge they take in its tail.", "The rest of the states lies in shells that aren't named, such as most elements' outer s, or in no orbital, as between the atoms. Most metals' empty p shells aren't projected on, so their neighbours' counts and shares take in part of that weight.", "The d shell of La is wide enough to take in part of the neighbours' states, so its weight in the filled states and at the Fermi level can be too high.", "The f shell of La is empty in the free atom, so its count is mixed in from other states, and its weight in the filled states and at the Fermi level depends much on the projection.", "These states are calculated without spin–orbit coupling, which would split Se 4p."], "caution": "The crystal's structure or ground state is in some doubt; see the notes after the results.", "values": {"filled_shells": {"La 5d": {"electrons_per_atom": 2.0, "centre_eV": null, "lower_mark_eV": null, "upper_mark_eV": -0.3}, "La 4f": {"electrons_per_atom": 0.2, "centre_eV": -2.43, "lower_mark_eV": -4.6, "upper_mark_eV": -0.2}, "P 3p": {"electrons_per_atom": 3.7, "centre_eV": -2.74, "lower_mark_eV": -3.5, "upper_mark_eV": -2.5}, "Se 4p": {"electrons_per_atom": 4.5, "centre_eV": -4.25, "lower_mark_eV": -5.0, "upper_mark_eV": -3.4}}, "states_at_the_fermi_level_per_eV_per_atom": 0.42, "mean_states_per_eV_per_atom_in_ranges_from_the_fermi_level": {"−1.5 to 0 eV": 0.22, "−0.3 to 0 eV": 0.41, "0 to 0.3 eV": 0.47, "0 to 1.5 eV": 0.82}, "shares_at_the_fermi_level_percent": {"La 5d": 75, "La 4f": 14, "Se 4p": 5, "P 3p": 2, "the rest": 5}, "states_at_the_fermi_level_per_eV_per_atom_of_its_element": {"La 5d": 0.63, "La 4f": 0.12, "P 3p": 0.056, "Se 4p": 0.057}}, "structure": {"cell": {"a": 7.415, "b": 12.847, "c": 7.463, "beta": 109.37}, "sites": [["La", "4i", 0.2639, 0, 0.7628], ["La", "8j", 0.249, 0.3285, 0.762], ["P", "4g", 0, 0.3331, 0], ["Se", "2a", 0, 0, 0], ["Se", "2d", 0, 0.5, 0.5], ["Se", "4h", 0, 0.1642, 0.5]], "relaxed_in": "r²SCAN+rVV10", "starting_structure": "a guess, made by putting other elements into another crystal's structure, and relaxing or resizing it with learned potentials"}, "ground_state": {"method": "r²SCAN+rVV10", "program": "our DFT code", "energy_above_hull_meV_per_atom": 0, "magnetic_order": "none"}, "notes_on_the_results": {"notes": ["Part of La 5d lies far down, among the s bands, which pull its lower mark down to −8.8 eV, and can pull its centre too, which comes out at −3.21 eV, so neither is given as a value.", "Within 1.5 eV of the Fermi level the density of states, per eV and atom and averaged over about 0.1 eV, is highest (2.27) at the upper end of that range. Unaveraged, it is under 0.002, as in a gap or a very light band, from about −2.32 to −1.47 eV.", "The remaining notes are on the crystal's structure and ground state.", "Learned potentials relaxed some other structures of this formula and put them higher, and DFT didn't calculate them, so one may still be lower."]}, "run_times": {"this_property": ["Our DFT code, r²SCAN+rVV10 single point with density of states (12 atoms, 180 k-points, 1,210-point k-mesh for the density of states): 72 s on 16 vCPUs (AMD EPYC)."]}}